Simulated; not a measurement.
{"material": "C2/m Ni₃Sn₄(001) on P-4m2 AlInAs₂(100) [zincblende (110)]", "family": "metals on semiconductors and insulators", "design": {"substrate": "AlInAs2", "film": "Ni3Sn4", "fit": 1}, "method": "One abrupt interface between two stoichiometric slabs in vacuum, at 0 K, with the film strained to the substrate. Indices are on the axes of each space group's standard setting. Each crystal was relaxed beforehand in r²SCAN+rVV10 in VASP. The learned potential PET-MAD ranked its faces and endings, and with D3 chose the arrangement, and but for magnetic metals and some other magnets set the film's thinning and inner displacements and each slab's far face, which DFT holds as they are. r²SCAN+rVV10 in our DFT code (PAW, 480 eV, dipole correction) relaxed up to 6 Å on each side of the interface, and the same atoms of each slab alone, for up to three pairs of endings. The values are those of the pair with the highest work of separation less the cost of its two cuts, which is the potential's less what the bare slabs gain in DFT. Band edges are those of the unstrained bulk crystals in HSE06, plus any spin–orbit shift from r²SCAN in VASP, lined up by the atoms' potentials in each slab's middle, and followed to the interface along any field there.", "check_against_measurements": {"summary": "The barriers were compared with published measurements on 249 pairs, whatever face was measured and with a pair's two barriers related by its measured gap, and were 0.45 eV off for electrons and 0.53 for holes (root mean square), with the largest misses on wide gaps. Their differences between two substrates under one metal beat predicting none, though for electrons only narrowly without the gaps of over 5 eV, but those between two metals on one substrate didn't: they were 0.44 eV off against 0.38, though 70% of those measured at 0.2 eV or more had the right sign. The works were compared with those of 62 pairs, mostly from liquid drops on ceramics or glass and then raised by 28% (the median by which the solid metals' calculated surface energies exceed their liquids' measured surface tensions), and were 0.76 J/m² too high on average, most of all on nitrides, SiC and diamond, and their differences were worse than predicting none (1.04 against 0.54 J/m²). The dipole is unchecked. Where two metals' barriers were calculated to differ by 0.65 eV or more, the measured difference was typically a third of that, so a ranking of metals is the calculation's, and may not hold in real contacts. The 25 electron barriers that were calculated at 0.6 eV or less, with 1.5 eV or more for holes, were 0.5 eV too low on average. About a fifth of the library was added after this comparison: most of its magnets, ordered alloys and semimetals, every crystal of over 24 atoms, and those with Pr, Nd or a noble gas. Eleven electron barriers with those metals, seven of them Cr's, were then 0.77 eV off, or 0.43 without Cr on BN, which was 2.2 eV too low. Three more were stopped unfinished.", "properties": {"electron barrier": {"bar": "missed, with an error in a change of substrate of 0.63 eV, against a bar of 0.40 and 1.31 for predicting no change", "least_change_taken_as_resolved": "0.65 eV"}, "hole barrier": {"bar": "missed, with an error in a change of substrate of 0.80 eV, against a bar of 0.40 and 1.71 for predicting no change", "least_change_taken_as_resolved": "0.8 eV"}}, "failed": {"a barrier's change between two metals on one substrate": "an error of 0.44 eV, against a bar of 0.40 and 0.38 for predicting no change", "work of separation": "an error in a change of 1.04 J/m², against a bar of 0.45 and 0.54 for predicting no change"}}, "known_limit": "Against measurements of liquid metals on crystals with a gap, this method's works of separation did worse than predicting no change. They are those of ideal, clean faces, and can be many times the measured ones, above all on diamond, SiC and nitrides.", "warnings": ["Under this face, AlInAs₂'s ordered cell has planes with unlike shares of In and Al, where a random alloy's are alike. So its bare levels and the values belong to this ordering and ending, and needn't be the alloy's.", "AlInAs₂ is a small ordered cell, which stands for a crystal whose mixed atoms are usually disordered. Its gap and band edges may differ from a random one's by a few tenths of an eV.", "Nothing tests how far the two crystals would react in time, or whether this interface could be grown. Other faces, endings or oxygen contents can give very different values."], "substrate": {"formula": "AlInAs2", "space_group": "P-4m2", "lattice_lengths_A": [4.14, 4.14, 5.898], "face": "(100)", "cells_in_the_ending": 1, "outer_planes_before_relaxing": "AlAs, InAs at 2.1 Å", "on_the_relaxed_bare_face": "each element's outermost atom lies at a depth of 0.0 Å for As, 0.8 Å for Al and 2.2 Å for In", "hse06_gap_eV": 1.4, "r2scan_rvv10_gap_without_spin_orbit_coupling_eV": 1.22, "spin_orbit_coupling_included": true, "bare_ionisation_energy_eV": 5.45, "bare_electron_affinity_eV": 4.05}, "film": {"formula": "Ni3Sn4", "space_group": "C2/m", "lattice_lengths_A": [12.135, 4.041, 5.201], "face": "(001)", "cells_in_the_ending": 1, "outer_planes_before_relaxing": "NiSn, Sn at 0.7 Å, Ni at 1.7 Å, Sn at 2.6 Å", "on_the_relaxed_bare_face": "each element's outermost atom lies at a depth of 0.0 Å for Sn and 0.1 Å for Ni", "note": "The lattice lengths are the unstrained crystal's, and the bare levels the strained film's.", "bare_work_function_eV": 4.41}, "fit": "2 cells of Ni₃Sn₄(001) on 2 of AlInAs₂(100), with [010] along [010], in 48.8 Å² and 90 atoms; the film is strained by +2.5% and −2.8% in the plane and +0.1% along its normal", "values": {"electron_barrier_eV": 0.41, "hole_barrier_eV": 0.99, "work_of_separation_J_per_m2": 1.21, "shortest_distance_across_A": 2.42, "interface_dipole_eV": -0.05}, "standard_errors": {}, "definitions": {"electron_barrier_eV": "The substrate's conduction edge less the Fermi level.", "hole_barrier_eV": "The Fermi level less the substrate's valence edge.", "work_of_separation_J_per_m2": "The energy to part the interface into two relaxed slabs, with the film still strained.", "shortest_distance_across_A": "The shortest distance between an atom of the substrate and one of the film.", "interface_dipole_eV": "How far joining raises the film's levels against the substrate's, from where a common vacuum level puts them."}, "search": ["the learned potential PET-MAD, with D3's dispersion, relaxed 32 placings of 2 pairs of endings, and has a work of separation of 1.32 J/m² for this one", "AlInAs₂ ends, before relaxing and in one cell of its face, in AlAs, InAs at 2.1 Å", "Ni₃Sn₄ ends, before relaxing and in one cell of its face, in NiSn, Sn at 0.7 Å, Ni at 1.7 Å, Sn at 2.6 Å", "AlInAs₂'s indices are on its ordered cell's axes, and its (100) is the (110) face of its parent zincblende"], "other_endings": ["in the same DFT with AlInAs₂ ending in InAs, AlAs at 2.1 Å, which ranks 0.04 J/m² behind: electron barrier 0.87 eV, hole barrier 0.53 eV, dipole −0.39 eV and work of separation 1.17 J/m², with a bare ionisation energy of 5.33 eV for AlInAs₂ and Ni–In nearest across (its joined cell's furthest atom, of Ni, moved 0.41 Å)"], "bonding": "shortest distance across 2.42 Å (Ni–As, the film's atom first); contacts within 1.17 times their covalent radii and 0.7 Å of both atoms' shortest: Ni–As 4.1 per nm² at 2.42 Å, Ni–Al 4.1 per nm² at 2.48 Å, Sn–Al 4.1 per nm² at 2.77 Å, Sn–As 4.1 per nm² at 2.87 Å", "structure": {"cell_A": [[4.14, 0.0, 0.0], [0.0, 11.796, 0.0], [0.0, 0.0, 51.2]], "symbols": "In As Al As In As Al As In As Al As In As Al As In As Al As In As Al As In As Al As In As Al As In As Al As In As Al As In As Al As In As Al As Ni Sn Sn Ni Sn Sn Ni Ni Sn Sn Ni Sn Sn Ni Ni Sn Sn Ni Sn Sn Ni Ni Sn Sn Ni Sn Sn Ni Ni Sn Sn Ni Sn Sn Ni Ni Sn Sn Ni Sn Sn Ni", "substrate_atoms": 48, "positions_from_the_learned_potential_A": [[4.14, 11.36, 7.19], [2.07, 4.08, 6.54], [2.07, 2.95, 8.72], [0.0, 1.6, 8.78], [0.0, 11.78, 10.88], [2.07, 4.27, 10.84], [2.07, 2.95, 12.92], [0.0, 1.6, 12.92], [0.0, 0.0, 14.99], [2.07, 4.3, 14.99], [2.07, 2.95, 17.06], [0.0, 1.6, 17.06], [0.0, 0.0, 19.13], [2.07, 4.3, 19.13], [2.07, 2.95, 21.2], [0.0, 1.6, 21.2], [0.0, 0.0, 23.27], [2.07, 4.3, 23.27], [2.1, 2.94, 25.31], [0.02, 1.6, 25.38], [3.97, 11.76, 27.43], [2.21, 4.3, 27.35], [1.99, 2.91, 29.34], [4.08, 1.54, 29.55], [4.14, 5.46, 7.19], [2.07, 9.97, 6.54], [2.07, 8.85, 8.72], [0.0, 7.5, 8.78], [0.0, 5.88, 10.88], [2.07, 10.16, 10.84], [2.07, 8.85, 12.92], [0.0, 7.5, 12.92], [0.0, 5.9, 14.99], [2.07, 10.2, 14.99], [2.07, 8.85, 17.06], [0.0, 7.5, 17.06], [0.0, 5.9, 19.13], [2.07, 10.2, 19.13], [2.07, 8.85, 21.2], [0.0, 7.5, 21.2], [0.0, 5.9, 23.27], [2.07, 10.2, 23.27], [2.03, 8.83, 25.31], [4.11, 7.49, 25.37], [0.16, 5.87, 27.43], [1.92, 10.19, 27.35], [2.12, 8.81, 29.34], [0.04, 7.44, 29.55], [1.02, 9.98, 44.56], [3.09, 8.4, 44.66], [1.02, 5.62, 44.2], [1.02, 7.89, 43.13], [1.02, 10.24, 42.11], [3.09, 7.5, 41.61], [1.02, 5.86, 41.43], [3.09, 5.51, 39.8], [3.09, 9.73, 39.66], [1.02, 6.99, 39.07], [1.02, 9.27, 38.11], [3.09, 5.65, 37.15], [3.09, 8.82, 36.55], [1.02, 7.14, 36.42], [3.09, 6.79, 34.81], [1.05, 5.14, 34.62], [0.97, 8.32, 34.08], [0.95, 10.62, 33.07], [2.97, 7.01, 32.11], [3.02, 10.23, 31.54], [0.97, 8.54, 31.51], [3.09, 4.08, 44.56], [1.02, 2.5, 44.66], [3.09, 11.52, 44.2], [3.09, 2.0, 43.13], [3.09, 4.34, 42.11], [1.02, 1.61, 41.61], [3.09, 11.75, 41.43], [1.02, 11.4, 39.8], [1.02, 3.83, 39.66], [3.09, 1.09, 39.07], [3.09, 3.37, 38.11], [1.02, 11.55, 37.15], [1.02, 2.92, 36.55], [3.09, 1.24, 36.42], [1.02, 0.89, 34.81], [3.06, 11.04, 34.62], [3.15, 2.42, 34.08], [3.16, 4.72, 33.07], [1.14, 1.11, 32.1], [1.09, 4.33, 31.54], [3.15, 2.64, 31.51]], "relaxed_positions_A": [[4.14, 11.36, 7.19], [2.07, 4.08, 6.54], [2.07, 2.95, 8.72], [0.0, 1.6, 8.78], [0.0, 11.78, 10.88], [2.07, 4.27, 10.84], [2.07, 2.95, 12.92], [0.0, 1.6, 12.92], [0.0, 0.0, 14.99], [2.07, 4.3, 14.99], [2.07, 2.95, 17.06], [0.0, 1.6, 17.06], [0.0, 0.0, 19.13], [2.07, 4.3, 19.13], [2.07, 2.95, 21.2], [0.0, 1.6, 21.2], [0.0, 0.0, 23.27], [2.07, 4.3, 23.27], [2.11, 2.94, 25.32], [0.03, 1.59, 25.37], [3.94, 11.79, 27.45], [2.24, 4.33, 27.34], [2.01, 2.95, 29.34], [4.11, 1.6, 29.54], [4.14, 5.46, 7.19], [2.07, 9.97, 6.54], [2.07, 8.85, 8.72], [0.0, 7.5, 8.78], [0.0, 5.88, 10.88], [2.07, 10.16, 10.84], [2.07, 8.85, 12.92], [0.0, 7.5, 12.92], [0.0, 5.9, 14.99], [2.07, 10.2, 14.99], [2.07, 8.85, 17.06], [0.0, 7.5, 17.06], [0.0, 5.9, 19.13], [2.07, 10.2, 19.13], [2.07, 8.85, 21.2], [0.0, 7.5, 21.2], [0.0, 5.9, 23.27], [2.07, 10.2, 23.27], [2.02, 8.84, 25.32], [4.1, 7.49, 25.37], [0.19, 5.89, 27.45], [1.89, 10.22, 27.34], [2.11, 8.85, 29.34], [0.01, 7.49, 29.54], [1.02, 9.94, 44.58], [3.09, 8.36, 44.68], [1.02, 5.58, 44.23], [1.02, 7.85, 43.15], [1.02, 10.2, 42.13], [3.09, 7.46, 41.63], [1.02, 5.82, 41.45], [3.09, 5.46, 39.82], [3.09, 9.69, 39.69], [1.02, 6.95, 39.09], [1.02, 9.23, 38.13], [3.09, 5.61, 37.17], [3.09, 8.78, 36.57], [1.02, 7.1, 36.44], [3.09, 6.73, 34.82], [1.06, 5.08, 34.67], [0.97, 8.27, 34.09], [0.95, 10.58, 33.1], [2.99, 6.97, 32.12], [3.03, 10.22, 31.56], [0.97, 8.52, 31.52], [3.09, 4.04, 44.58], [1.02, 2.46, 44.68], [3.09, 11.48, 44.23], [3.09, 1.95, 43.15], [3.09, 4.3, 42.13], [1.02, 1.56, 41.63], [3.09, 11.71, 41.45], [1.02, 11.36, 39.82], [1.02, 3.79, 39.69], [3.09, 1.05, 39.09], [3.09, 3.33, 38.13], [1.02, 11.51, 37.17], [1.02, 2.88, 36.57], [3.09, 1.2, 36.44], [1.02, 0.83, 34.82], [3.06, 10.98, 34.67], [3.14, 2.37, 34.09], [3.17, 4.68, 33.1], [1.13, 1.08, 32.12], [1.09, 4.32, 31.56], [3.15, 2.62, 31.52]], "largest_force_eV_per_A": 0.011}, "run_times": ["structure search with the learned potential PET-MAD and D3 (90 atoms): 103 s on 16 vCPUs (Intel Xeon).", "r²SCAN+rVV10 potentials and edges of a bulk crystal in our DFT code (4 atoms): 4 s on 16 vCPUs (AMD EPYC).", "HSE06 band edges of a bulk crystal in our DFT code (4 atoms): 7 s on 16 vCPUs (AMD EPYC).", "r²SCAN+rVV10 relaxation of a slab in our DFT code, 5 runs (42 to 90 atoms): 28 to 619 s each on 16 vCPUs (AMD EPYC, Intel Xeon).", "r²SCAN+rVV10 single point of a slab in our DFT code, 5 runs (42 to 90 atoms): 66 to 386 s each on 16 vCPUs (Intel Xeon)."]}